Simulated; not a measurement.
{"material": "R-3c InBO₃(10-14) on Fm-3m YN(100)", "family": "junctions of semiconductors and insulators", "design": {"substrate": "YN", "film": "InBO3", "fit": 1}, "method": "One abrupt interface between two stoichiometric slabs in vacuum, at 0 K, with the film strained to the substrate. Indices are on the axes of each space group's standard setting. Each crystal was relaxed beforehand in r²SCAN+rVV10 in VASP. The learned potential PET-MAD ranked its faces and endings, and with D3 chose the arrangement, and but for magnetic metals and some other magnets set the film's thinning and inner displacements and each slab's far face, which DFT holds as they are. r²SCAN+rVV10 in our DFT code (PAW, 480 eV, dipole correction) relaxed up to 6 Å on each side of the interface, and the same atoms of each slab alone, for up to three pairs of endings. The values are those of the pair with the highest work of separation less the cost of its two cuts, which is the potential's less what the bare slabs gain in DFT. Band edges are those of the unstrained bulk crystals in HSE06, plus any spin–orbit shift from r²SCAN in VASP, lined up by the atoms' potentials in each slab's middle, and followed to the interface along any field there.", "check_against_measurements": {"summary": "The valence offsets were compared with published measurements on 103 pairs, whatever face was measured, and the conduction offsets on 40, many of them derived from measured gaps. They were 0.91 and 0.93 eV off (root mean square). Half of the valence offsets were within 0.38 eV, but 19 missed by over 1 eV, and the worst by 3.9 eV. Sorted afterwards, those with a face that is said to be made neutral by a partly filled plane, or with a warning of a field, did no better than predicting no change, and those with a gap of over 6 eV were about 1.2 eV off. The work and the dipole are unchecked. About a fifth of the library was added after this comparison: most of its magnets, ordered alloys and semimetals, every crystal of over 24 atoms, and those with Pr, Nd or a noble gas.", "properties": {"valence offset": {"bar": "missed, with a mean error in a change of 0.92 eV, against a bar of 0.35 and 1.76 for predicting no change", "least_change_taken_as_resolved": "0.95 eV"}, "conduction offset": {"bar": "missed, with a mean error in a change of 0.70 eV, against a bar of 0.35 and 1.42 for predicting no change", "least_change_taken_as_resolved": "0.95 eV"}}}, "known_limit": "Our DFT code often warns that a k-mesh, which is shifted off Γ, lacks the crystal's symmetry. For 107 bulk crystals with that warning, the HSE06 gaps were within 0.1 eV of VASP's. Its effect on the slabs is untested.", "warnings": ["Nothing tests how far the two crystals would react in time, or whether this interface could be grown. Other faces, endings or oxygen contents can give very different values."], "substrate": {"formula": "YN", "space_group": "Fm-3m", "lattice_lengths_A": [4.887, 4.887, 4.887], "face": "(100)", "cells_in_the_ending": 1, "outer_planes_before_relaxing": "YN, YN at 2.4 Å", "on_the_relaxed_bare_face": "each element's outermost atom lies at a depth of 0.0 Å for Y and 0.0 Å for N", "hse06_gap_eV": 1.06, "r2scan_rvv10_gap_without_spin_orbit_coupling_eV": 0.55, "spin_orbit_coupling_included": true, "bare_ionisation_energy_eV": 4.0, "bare_electron_affinity_eV": 2.93}, "film": {"formula": "InBO3", "space_group": "R-3c", "lattice_lengths_A": [4.84, 4.84, 15.442], "face": "(10-14)", "cells_in_the_ending": 1, "outer_planes_before_relaxing": "O₂, In₂B₂O₂ at 0.8 Å, O₂ at 1.6 Å, O₂ at 2.8 Å", "on_the_relaxed_bare_face": "each element's outermost atom lies at a depth of 0.0 Å for O, 0.7 Å for B and 0.9 Å for In", "note": "The lattice lengths are the unstrained crystal's, and the bare levels the strained film's.", "hse06_gap_eV": 4.76, "r2scan_rvv10_gap_without_spin_orbit_coupling_eV": 3.6, "spin_orbit_coupling_included": true, "bare_ionisation_energy_eV": 8.67, "bare_electron_affinity_eV": 3.91}, "fit": "2 cells of InBO₃(10-14) on 6 of YN(100), with [1-210] along [001], in 71.6 Å² and 260 atoms; the film is strained by +1.0% and −3.5% in the plane and +1.4% along its normal", "values": {"valence_offset_eV": -3.38, "conduction_offset_eV": 0.32, "work_of_separation_J_per_m2": 0.87, "shortest_distance_across_A": 2.31, "interface_dipole_eV": 1.29, "alignment": "straddling (type I), with the lower conduction edge in YN and the higher valence edge in YN"}, "standard_errors": {}, "definitions": {"valence_offset_eV": "The film's valence edge less the substrate's.", "conduction_offset_eV": "The film's conduction edge less the substrate's.", "work_of_separation_J_per_m2": "The energy to part the interface into two relaxed slabs, with the film still strained.", "shortest_distance_across_A": "The shortest distance between an atom of the substrate and one of the film.", "interface_dipole_eV": "How far joining raises the film's levels against the substrate's, from where a common vacuum level puts them."}, "search": ["the learned potential PET-MAD, with D3's dispersion, relaxed 32 placings, and has a work of separation of 1.16 J/m² for this one", "YN ends, before relaxing and in one cell of its face, in YN, YN at 2.4 Å", "InBO₃ ends, before relaxing and in one cell of its face, in O₂, In₂B₂O₂ at 0.8 Å, O₂ at 1.6 Å, O₂ at 2.8 Å"], "other_endings": [], "bonding": "shortest distance across 2.31 Å (In–N, the film's atom first); contacts within 1.17 times their covalent radii and 0.7 Å of both atoms' shortest: In–N 1.4 per nm² at 2.31 Å, O–Y 7.0 per nm² at 2.39–2.71 Å, In–Y 1.4 per nm² at 3.47 Å", "structure": {"cell_A": [[3.455, 3.455, 0.0], [-10.366, 10.366, 0.0], [0.0, 0.0, 57.6]], "symbols": "Y N Y N Y N Y N Y N Y N Y N Y N Y N Y N Y N Y N Y N Y N Y N Y N Y N Y N Y N Y N Y N Y N Y N Y N Y N Y N Y N Y N Y N Y N Y N Y N Y N Y N Y N Y N Y N Y N Y N Y N Y N Y N Y N Y N Y N Y N Y N Y N Y N Y N Y N Y N Y N Y N Y N Y N Y N Y N Y N Y N O O In In B B O O O O O O In In B B O O O O O O In In B B O O O O O O In In B B O O O O O O In In B B O O O O O O In In B B O O O O O O In In B B O O O O O O In In B B O O O O O O In In B B O O O O O O In In B B O O O O O O In In B B O O O O O O In In B B O O O O O O In In B B O O O O O O In In B B O O O O", "substrate_atoms": 120, "positions_from_the_learned_potential_A": [[-5.18, 8.64, 7.21], [-3.46, 10.36, 7.25], [-6.91, 6.91, 9.59], [-5.19, 8.64, 9.57], [-5.18, 8.64, 12.04], [-3.46, 6.91, 12.04], [-3.46, 10.37, 14.49], [-5.18, 8.64, 14.49], [-5.18, 8.64, 16.93], [-6.91, 10.37, 16.93], [-3.46, 10.37, 19.37], [-5.18, 8.64, 19.37], [-5.18, 8.64, 21.82], [-3.46, 6.91, 21.82], [-3.46, 10.37, 24.26], [-5.18, 8.64, 24.26], [-5.19, 8.63, 26.72], [-6.95, 10.35, 26.66], [-3.48, 10.37, 29.15], [-5.29, 8.68, 28.97], [-5.18, 12.09, 7.21], [-6.92, 10.36, 7.25], [-6.91, 10.37, 9.59], [-5.19, 12.09, 9.57], [-5.18, 12.09, 12.04], [-3.46, 10.37, 12.04], [-6.91, 10.37, 14.49], [-5.18, 12.09, 14.49], [-5.18, 12.09, 16.93], [-6.91, 13.82, 16.93], [-6.91, 10.37, 19.37], [-5.18, 12.09, 19.37], [-5.18, 12.09, 21.82], [-3.46, 10.37, 21.82], [-6.91, 10.37, 24.26], [-5.18, 12.09, 24.26], [-5.18, 12.05, 26.72], [-6.91, 13.81, 26.71], [-6.96, 10.34, 29.19], [-5.25, 11.95, 29.05], [-1.73, 5.18, 7.21], [-0.0, 6.91, 7.25], [-3.45, 3.46, 9.59], [-1.73, 5.18, 9.57], [-1.73, 5.18, 12.04], [-0.0, 3.46, 12.04], [-0.0, 6.91, 14.49], [-1.73, 5.18, 14.49], [-1.73, 5.18, 16.93], [-3.46, 6.91, 16.93], [-0.0, 6.91, 19.37], [-1.73, 5.18, 19.37], [-1.73, 5.18, 21.82], [-0.0, 3.46, 21.82], [-0.0, 6.91, 24.26], [-1.73, 5.18, 24.26], [-1.71, 5.2, 26.75], [-3.46, 6.92, 26.74], [-3.41, 3.5, 29.19], [-1.63, 5.26, 29.01], [-1.73, 8.64, 7.21], [-3.46, 6.91, 7.25], [-3.45, 6.91, 9.59], [-1.73, 8.64, 9.57], [-1.73, 8.64, 12.04], [-0.0, 6.91, 12.04], [-3.46, 6.91, 14.49], [-1.73, 8.64, 14.49], [-1.73, 8.64, 16.93], [-3.46, 10.37, 16.93], [-3.46, 6.91, 19.37], [-1.73, 8.64, 19.37], [-1.73, 8.64, 21.82], [-3.46, 3.46, 21.82], [-3.46, 6.91, 24.26], [-1.73, 8.64, 24.26], [-5.18, 5.19, 26.77], [-3.46, 10.35, 26.7], [-3.46, 6.95, 29.25], [-1.76, 8.67, 29.16], [-8.64, 12.09, 7.21], [3.45, 3.45, 7.25], [-10.36, 10.37, 9.59], [1.72, 1.73, 9.57], [1.73, 1.73, 12.04], [-6.91, 10.37, 12.04], [3.46, 3.46, 14.49], [-8.64, 12.09, 14.49], [1.73, 1.73, 16.93], [-0.0, 3.46, 16.93], [0.0, 0.0, 19.37], [1.73, 1.73, 19.37], [1.73, 1.73, 21.82], [-6.91, 10.37, 21.82], [0.0, 0.0, 24.26], [1.73, 1.73, 24.26], [-8.64, 12.09, 26.7], [0.01, 3.46, 26.67], [-6.9, 13.8, 29.04], [-8.63, 12.08, 28.96], [1.73, 5.18, 7.21], [-0.0, 3.45, 7.25], [0.0, 3.46, 9.59], [1.72, 5.18, 9.57], [1.73, 5.18, 12.04], [3.46, 3.46, 12.04], [-0.0, 3.46, 14.49], [-1.73, 1.73, 14.49], [1.73, 5.18, 16.93], [-0.0, 6.91, 16.93], [-0.0, 3.46, 19.37], [1.73, 5.18, 19.37], [-1.73, 1.73, 21.82], [3.46, 3.46, 21.82], [-0.0, 3.46, 24.26], [1.73, 5.18, 24.26], [-1.73, 1.75, 26.73], [-3.44, 3.5, 26.72], [0.05, 3.45, 29.19], [-1.68, 1.73, 29.04], [-1.3, 2.83, 50.39], [-2.74, 6.57, 50.39], [-2.31, 8.37, 49.47], [0.36, 5.85, 49.47], [-2.67, 5.46, 49.64], [-0.19, 2.75, 49.64], [-3.66, 4.47, 49.68], [0.8, 3.74, 49.68], [-1.58, 5.26, 48.77], [0.01, 1.67, 48.76], [-2.56, 7.68, 47.46], [-2.42, 2.65, 47.46], [-1.87, 4.58, 46.69], [0.69, 1.96, 46.69], [1.16, 5.0, 46.65], [-1.45, 7.57, 46.65], [0.19, 4.03, 46.69], [-3.94, 5.08, 46.69], [-1.21, 1.41, 45.84], [-1.33, 6.48, 45.83], [-2.16, 3.84, 44.65], [-3.75, 7.42, 44.65], [1.96, 4.17, 43.81], [-0.63, 6.77, 43.81], [-3.64, 6.34, 43.8], [-1.07, 3.73, 43.81], [-4.62, 5.37, 43.8], [-0.09, 4.7, 43.81], [-2.56, 6.24, 42.97], [-0.97, 2.66, 42.96], [1.67, 3.46, 41.77], [-3.37, 3.59, 41.77], [-2.85, 5.53, 40.93], [-0.25, 2.94, 40.93], [0.19, 5.97, 40.93], [-2.43, 8.54, 40.93], [-0.79, 5.0, 40.92], [-4.9, 6.06, 40.93], [-2.18, 2.41, 40.09], [-2.32, 7.46, 40.09], [-3.13, 4.81, 38.89], [0.46, 3.21, 38.89], [0.99, 5.15, 38.05], [-1.61, 7.74, 38.05], [0.57, 2.14, 38.05], [-2.05, 4.71, 38.05], [-0.41, 1.17, 38.04], [-1.07, 5.68, 38.06], [-3.53, 7.21, 37.21], [-1.95, 3.63, 37.21], [0.72, 4.47, 36.02], [-4.42, 4.61, 36.0], [-3.82, 6.51, 35.2], [-1.2, 3.91, 35.29], [-0.8, 6.96, 35.22], [1.81, 4.33, 35.23], [-1.76, 5.98, 35.13], [-0.67, 1.83, 35.16], [-3.12, 3.37, 34.47], [1.9, 3.22, 34.42], [-4.06, 5.7, 33.12], [-0.6, 4.18, 33.24], [0.02, 6.06, 32.56], [-2.48, 8.63, 32.32], [-0.42, 3.16, 32.35], [-3.02, 5.5, 32.23], [-1.36, 2.14, 32.31], [-2.03, 6.46, 32.1], [0.64, 3.22, 31.5], [-3.02, 4.35, 31.47], [-6.48, 8.01, 50.39], [-7.92, 11.75, 50.39], [2.88, 3.18, 49.47], [-4.82, 11.03, 49.47], [-7.85, 10.64, 49.64], [-5.37, 7.94, 49.64], [-8.84, 9.65, 49.68], [-4.38, 8.93, 49.68], [-6.76, 10.44, 48.77], [-5.17, 6.85, 48.76], [-7.74, 12.87, 47.46], [-7.6, 7.83, 47.46], [-7.05, 9.76, 46.69], [-4.49, 7.14, 46.69], [-4.03, 10.18, 46.65], [-6.64, 12.75, 46.65], [-4.99, 9.21, 46.69], [-9.12, 10.27, 46.69], [-6.39, 6.6, 45.84], [-6.51, 11.66, 45.83], [-7.34, 9.02, 44.65], [1.44, 2.24, 44.65], [-3.22, 9.36, 43.81], [-5.81, 11.95, 43.81], [-8.82, 11.53, 43.8], [-6.26, 8.92, 43.81], [-9.8, 10.56, 43.8], [-5.28, 9.89, 43.81], [-7.74, 11.42, 42.97], [-6.15, 7.84, 42.96], [-3.51, 8.64, 41.77], [-8.55, 8.77, 41.77], [-8.03, 10.71, 40.93], [-5.44, 8.12, 40.93], [-4.99, 11.15, 40.93], [2.76, 3.36, 40.93], [-5.97, 10.18, 40.92], [0.28, 0.87, 40.93], [-7.36, 7.59, 40.09], [-7.51, 12.65, 40.09], [-8.32, 10.0, 38.89], [-4.72, 8.4, 38.89], [-4.2, 10.33, 38.05], [-6.79, 12.93, 38.05], [-4.62, 7.32, 38.05], [-7.23, 9.89, 38.05], [-5.6, 6.35, 38.04], [-6.26, 10.86, 38.06], [1.65, 2.03, 37.21], [-7.13, 8.82, 37.21], [-4.48, 9.66, 35.91], [-9.51, 9.7, 35.93], [-8.97, 11.64, 35.22], [-6.4, 9.08, 35.17], [-5.93, 12.1, 35.06], [-3.4, 9.52, 35.08], [-6.9, 11.13, 35.0], [-5.89, 7.05, 34.98], [-8.29, 8.57, 34.22], [-3.29, 8.4, 34.29], [-9.26, 11.12, 33.06], [-5.62, 9.38, 32.73], [-5.07, 11.41, 32.16], [2.56, 3.56, 32.48], [-5.41, 8.25, 31.96], [-8.19, 10.97, 32.2], [-6.46, 7.3, 31.78], [-7.19, 11.95, 32.13], [-4.2, 7.93, 31.42], [-8.07, 9.89, 31.4]], "relaxed_positions_A": [[-5.18, 8.64, 7.21], [-3.46, 10.36, 7.25], [-6.91, 6.91, 9.59], [-5.19, 8.64, 9.57], [-5.18, 8.64, 12.04], [-3.46, 6.91, 12.04], [-3.46, 10.37, 14.49], [-5.18, 8.64, 14.49], [-5.18, 8.64, 16.93], [-6.91, 10.37, 16.93], [-3.46, 10.37, 19.37], [-5.18, 8.64, 19.37], [-5.18, 8.64, 21.82], [-3.46, 6.91, 21.82], [-3.46, 10.37, 24.26], [-5.18, 8.64, 24.26], [-5.19, 8.63, 26.72], [-6.95, 10.34, 26.67], [-3.51, 10.39, 29.11], [-5.28, 8.67, 28.97], [-5.18, 12.09, 7.21], [-6.92, 10.36, 7.25], [-6.91, 10.37, 9.59], [-5.19, 12.09, 9.57], [-5.18, 12.09, 12.04], [-3.46, 10.37, 12.04], [-6.91, 10.37, 14.49], [-5.18, 12.09, 14.49], [-5.18, 12.09, 16.93], [-6.91, 13.82, 16.93], [-6.91, 10.37, 19.37], [-5.18, 12.09, 19.37], [-5.18, 12.09, 21.82], [-3.46, 10.37, 21.82], [-6.91, 10.37, 24.26], [-5.18, 12.09, 24.26], [-5.19, 12.07, 26.69], [-6.9, 13.8, 26.72], [-6.96, 10.34, 29.14], [-5.26, 11.93, 29.09], [-1.73, 5.18, 7.21], [-0.0, 6.91, 7.25], [-3.45, 3.46, 9.59], [-1.73, 5.18, 9.57], [-1.73, 5.18, 12.04], [0.0, 3.46, 12.04], [0.0, 6.91, 14.49], [-1.73, 5.18, 14.49], [-1.73, 5.18, 16.93], [-3.46, 6.91, 16.93], [0.0, 6.91, 19.37], [-1.73, 5.18, 19.37], [-1.73, 5.18, 21.82], [0.0, 3.46, 21.82], [0.0, 6.91, 24.26], [-1.73, 5.18, 24.26], [-1.72, 5.2, 26.75], [-3.47, 6.92, 26.79], [-3.39, 3.46, 29.17], [-1.62, 5.28, 29.0], [-1.73, 8.64, 7.21], [-3.46, 6.91, 7.25], [-3.45, 6.91, 9.59], [-1.73, 8.64, 9.57], [-1.73, 8.64, 12.04], [0.0, 6.91, 12.04], [-3.46, 6.91, 14.49], [-1.73, 8.64, 14.49], [-1.73, 8.64, 16.93], [-3.46, 10.37, 16.93], [-3.46, 6.91, 19.37], [-1.73, 8.64, 19.37], [-1.73, 8.64, 21.82], [-3.46, 3.46, 21.82], [-3.46, 6.91, 24.26], [-1.73, 8.64, 24.26], [-5.18, 5.18, 26.68], [-3.44, 10.33, 26.72], [-3.49, 6.94, 29.26], [-1.8, 8.67, 29.54], [-8.64, 12.09, 7.21], [3.45, 3.45, 7.25], [-10.36, 10.37, 9.59], [1.72, 1.73, 9.57], [1.73, 1.73, 12.04], [-6.91, 10.37, 12.04], [3.46, 3.46, 14.49], [-8.64, 12.09, 14.49], [1.73, 1.73, 16.93], [0.0, 3.46, 16.93], [0.0, 0.0, 19.37], [1.73, 1.73, 19.37], [1.73, 1.73, 21.82], [-6.91, 10.37, 21.82], [0.0, 0.0, 24.26], [1.73, 1.73, 24.26], [-8.64, 12.09, 26.68], [0.01, 3.46, 26.67], [-6.9, 13.81, 29.02], [-8.63, 12.08, 28.95], [1.73, 5.18, 7.21], [-0.0, 3.45, 7.25], [0.0, 3.46, 9.59], [1.72, 5.18, 9.57], [1.73, 5.18, 12.04], [3.46, 3.46, 12.04], [0.0, 3.46, 14.49], [-1.73, 1.73, 14.49], [1.73, 5.18, 16.93], [0.0, 6.91, 16.93], [0.0, 3.46, 19.37], [1.73, 5.18, 19.37], [-1.73, 1.73, 21.82], [3.46, 3.46, 21.82], [0.0, 3.46, 24.26], [1.73, 5.18, 24.26], [-1.73, 1.75, 26.7], [-3.46, 3.52, 26.74], [0.06, 3.44, 29.14], [-1.69, 1.73, 29.04], [-1.23, 2.84, 50.27], [-2.67, 6.58, 50.27], [-2.24, 8.38, 49.35], [0.43, 5.86, 49.35], [-2.6, 5.47, 49.52], [-0.12, 2.76, 49.52], [-3.59, 4.48, 49.56], [0.87, 3.76, 49.56], [-1.51, 5.27, 48.65], [0.08, 1.68, 48.65], [-2.49, 7.69, 47.34], [-2.35, 2.66, 47.34], [-1.8, 4.59, 46.58], [0.76, 1.97, 46.58], [1.22, 5.01, 46.53], [-1.39, 7.58, 46.54], [0.26, 4.04, 46.57], [-3.87, 5.1, 46.57], [-1.14, 1.42, 45.72], [-1.26, 6.49, 45.72], [-2.09, 3.85, 44.53], [-3.68, 7.43, 44.53], [2.03, 4.19, 43.69], [-0.56, 6.78, 43.69], [-3.57, 6.35, 43.69], [-1.01, 3.74, 43.69], [-4.55, 5.38, 43.68], [-0.03, 4.72, 43.7], [-2.49, 6.25, 42.85], [-0.9, 2.67, 42.85], [1.74, 3.47, 41.65], [-3.3, 3.6, 41.65], [-2.78, 5.54, 40.81], [-0.19, 2.95, 40.81], [0.26, 5.98, 40.81], [-2.36, 8.55, 40.81], [-0.72, 5.01, 40.8], [-4.84, 6.07, 40.82], [-2.11, 2.42, 39.97], [-2.26, 7.48, 39.97], [-3.07, 4.82, 38.77], [0.53, 3.23, 38.77], [1.05, 5.16, 37.93], [-1.54, 7.75, 37.93], [0.63, 2.15, 37.93], [-1.98, 4.72, 37.93], [-0.35, 1.18, 37.93], [-1.0, 5.69, 37.94], [-3.47, 7.22, 37.09], [-1.88, 3.65, 37.09], [0.77, 4.46, 35.96], [-4.32, 4.65, 35.92], [-3.76, 6.57, 34.98], [-1.16, 3.94, 35.17], [-0.74, 6.99, 35.15], [1.87, 4.35, 35.16], [-1.71, 6.01, 35.09], [-0.61, 1.85, 35.14], [-3.06, 3.35, 34.4], [1.98, 3.25, 34.34], [-3.99, 5.62, 33.01], [-0.51, 4.19, 33.19], [0.06, 6.07, 32.47], [-2.28, 8.68, 31.8], [-0.37, 3.16, 32.3], [-2.91, 5.46, 32.17], [-1.31, 2.15, 32.3], [-1.96, 6.45, 32.06], [0.68, 3.22, 31.44], [-2.86, 4.31, 31.41], [-6.41, 8.02, 50.27], [-7.86, 11.76, 50.27], [2.94, 3.2, 49.35], [-4.76, 11.04, 49.35], [-7.78, 10.65, 49.52], [-5.3, 7.95, 49.52], [-8.77, 9.66, 49.56], [-4.31, 8.94, 49.56], [-6.7, 10.45, 48.65], [-5.1, 6.86, 48.65], [-7.67, 12.88, 47.34], [-7.53, 7.84, 47.34], [-6.98, 9.77, 46.58], [-4.42, 7.15, 46.58], [-3.96, 10.19, 46.53], [-6.57, 12.76, 46.54], [-4.93, 9.22, 46.57], [-9.05, 10.28, 46.57], [-6.32, 6.61, 45.72], [-6.44, 11.67, 45.72], [-7.27, 9.03, 44.53], [1.5, 2.25, 44.53], [-3.15, 9.37, 43.69], [-5.75, 11.96, 43.69], [-8.76, 11.54, 43.69], [-6.19, 8.93, 43.69], [-9.74, 10.57, 43.68], [-5.21, 9.9, 43.7], [-7.67, 11.43, 42.85], [-6.09, 7.85, 42.85], [-3.44, 8.66, 41.65], [-8.49, 8.78, 41.65], [-7.96, 10.72, 40.81], [-5.37, 8.13, 40.81], [-4.93, 11.16, 40.81], [2.82, 3.37, 40.81], [-5.9, 10.19, 40.8], [0.35, 0.88, 40.82], [-7.3, 7.6, 39.97], [-7.44, 12.66, 39.97], [-8.25, 10.01, 38.77], [-4.66, 8.41, 38.77], [-4.13, 10.35, 37.93], [-6.72, 12.94, 37.93], [-4.55, 7.33, 37.93], [-7.17, 9.9, 37.93], [-5.53, 6.36, 37.93], [-6.19, 10.88, 37.94], [1.72, 2.04, 37.09], [-7.06, 8.83, 37.09], [-4.4, 9.65, 35.81], [-9.44, 9.72, 35.86], [-8.92, 11.65, 35.09], [-6.3, 9.11, 34.93], [-5.87, 12.12, 34.98], [-3.32, 9.52, 34.94], [-6.85, 11.15, 34.97], [-5.82, 7.07, 34.92], [-8.26, 8.61, 34.11], [-3.18, 8.44, 34.12], [-9.24, 11.17, 32.99], [-5.62, 9.41, 32.73], [-5.06, 11.44, 31.99], [2.59, 3.59, 32.37], [-5.4, 8.28, 31.96], [-8.17, 11.02, 32.13], [-6.47, 7.37, 31.75], [-7.16, 11.99, 32.08], [-4.2, 7.92, 31.44], [-8.07, 9.96, 31.32]], "largest_force_eV_per_A": 0.043}, "run_times": ["structure search with the learned potential PET-MAD and D3 (260 atoms): 833 s on 16 vCPUs (AMD EPYC).", "r²SCAN+rVV10 potentials and edges of a bulk crystal in our DFT code, 2 runs (2 to 10 atoms): 4 to 7 s each on 16 vCPUs (AMD EPYC, Intel Xeon).", "HSE06 band edges of a bulk crystal in our DFT code, 2 runs (2 to 10 atoms): 5 to 9 s each on 16 vCPUs (AMD EPYC, Intel Xeon).", "r²SCAN+rVV10 relaxation of a slab in our DFT code, 3 runs (120 to 260 atoms): 78 to 2,174 s each on 16 vCPUs (Intel Xeon).", "r²SCAN+rVV10 single point of a slab in our DFT code, 3 runs (120 to 260 atoms): 52 to 503 s each on 16 vCPUs (AMD EPYC, Intel Xeon)."]}